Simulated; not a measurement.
{"series": "Adsorption of RuO4 on monoclinic ZrO₂(-111)", "what_changes": "how the surface is ended", "about": "These values are gathered from the members' own records, and the series may have further members that aren't given here. A pair of members is compared in the methods that have both. The methods disagree on it if two put it in opposite orders, each by more than any stated margin, and it's otherwise too close to tell if one is within that margin. Signs are counted likewise. A percentage is null where the mean size is within the margin. Agreement between methods doesn't show that they're right.", "quantities": [{"quantity": "adsorption energy, in eV", "methods_and_checks": ["Plane-wave PAW DFT, with one adsorbate in a periodic slab's cell. A learned potential proposed the poses, r²SCAN+rVV10 relaxed the best, and the other functionals took its lowest structure, which they relaxed again on metals and left as it was elsewhere, so another form may be lower in them. Each value is for the lowest structure found in which the adsorbate stays whole, counted from the clean slab and the free adsorbate, and is negative for binding. A member that reacted in every start, or in effect in its lowest structure, is missing. Reactions weren't searched for and no barrier was calculated, so a member with no remark on a lower product may be only metastable too. Members can also differ in their cell, as each one's coverage shows, and unlike surfaces in their slab's thickness and in how fully they're ended."], "members": [{"member": "bare monoclinic ZrO₂(-111)", "note": "0.8 per nm²; O bonded to the surface's Zr at 2.36 Å; its class is unchecked against measurements", "r²SCAN+rVV10": -1.33, "rev-vdW-DF2": -1.01, "RPBE-D3": -0.7, "HSE06-D3": -1.11, "ωB97M-V": -1.04}, {"member": "fluorinated monoclinic ZrO₂(-111), with 18.0 F per nm²", "note": "0.8 per nm²; O bonded to the surface's Zr at 2.40 Å; counted from a metastable form of the clean slab; its class is unchecked against measurements", "r²SCAN+rVV10": -0.67, "rev-vdW-DF2": -0.42, "RPBE-D3": -0.35, "HSE06-D3": -0.7, "ωB97M-V": -0.67}, {"member": "hydroxylated monoclinic ZrO₂(-111), with 4.5 bridging OH per nm²", "note": "0.8 per nm²; O bonded to the surface's Zr at 2.18 Å, hydrogen-bonded, with 1 Zr–O bond of the slab opened; its class is unchecked against measurements", "r²SCAN+rVV10": -1.44, "rev-vdW-DF2": -1.08, "RPBE-D3": -0.71, "HSE06-D3": -1.3, "ωB97M-V": -1.06}], "agreement": {"margin": 0.05, "all methods": {"on_each_member's_sign": {"agree": 3, "disagree": 0}, "on_each_pair's_order": {"agree": 2, "disagree": 0, "too_close_to_tell": 1}}, "rev-vdW-DF2 against r²SCAN+rVV10": {"on_each_member's_sign": {"agree": 3, "disagree": 0}, "on_each_pair's_order": {"agree": 3, "disagree": 0}, "mean_difference": 0.31, "mean_absolute_difference_as_percent_of_the_mean_size": 27.0, "mean_absolute_difference_in_changes_between_members_as_percent_of_their_mean_size": 14.3}, "RPBE-D3 against r²SCAN+rVV10": {"on_each_member's_sign": {"agree": 3, "disagree": 0}, "on_each_pair's_order": {"agree": 2, "disagree": 0, "too_close_to_tell": 1}, "mean_difference": 0.56, "mean_absolute_difference_as_percent_of_the_mean_size": 48.8, "mean_absolute_difference_in_changes_between_members_as_percent_of_their_mean_size": 53.2}, "HSE06-D3 against r²SCAN+rVV10": {"on_each_member's_sign": {"agree": 3, "disagree": 0}, "on_each_pair's_order": {"agree": 3, "disagree": 0}, "mean_difference": 0.11, "mean_absolute_difference_as_percent_of_the_mean_size": 11.3, "mean_absolute_difference_in_changes_between_members_as_percent_of_their_mean_size": 32.5}, "ωB97M-V against r²SCAN+rVV10": {"on_each_member's_sign": {"agree": 3, "disagree": 0}, "on_each_pair's_order": {"agree": 2, "disagree": 0, "too_close_to_tell": 1}, "mean_difference": 0.223, "mean_absolute_difference_as_percent_of_the_mean_size": 19.5, "mean_absolute_difference_in_changes_between_members_as_percent_of_their_mean_size": 49.4}}}]}